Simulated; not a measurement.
{"material": "I4/mmm MoSi₂(101) on I-4 BPO₄(100)", "family": "metals on semiconductors and insulators", "design": {"substrate": "BPO4", "film": "MoSi2", "fit": 1}, "method": "One abrupt interface between two stoichiometric slabs in vacuum, at 0 K, with the film strained to the substrate. Indices are on the axes of each space group's standard setting. Each crystal was relaxed beforehand in r²SCAN+rVV10 in VASP. The learned potential PET-MAD ranked its faces and endings, and with D3 chose the arrangement, and but for magnetic metals and some other magnets set the film's thinning and inner displacements and each slab's far face, which DFT holds as they are. r²SCAN+rVV10 in our DFT code (PAW, 480 eV, dipole correction) relaxed up to 6 Å on each side of the interface, and the same atoms of each slab alone, for up to three pairs of endings. The values are those of the pair with the highest work of separation less the cost of its two cuts, which is the potential's less what the bare slabs gain in DFT. Band edges are those of the unstrained bulk crystals in HSE06, plus any spin–orbit shift from r²SCAN in VASP, lined up by the atoms' potentials in each slab's middle, and followed to the interface along any field there.", "check_against_measurements": {"summary": "The barriers were compared with published measurements on 249 pairs, whatever face was measured and with a pair's two barriers related by its measured gap, and were 0.45 eV off for electrons and 0.53 for holes (root mean square), with the largest misses on wide gaps. Their differences between two substrates under one metal beat predicting none, though for electrons only narrowly without the gaps of over 5 eV, but those between two metals on one substrate didn't: they were 0.44 eV off against 0.38, though 70% of those measured at 0.2 eV or more had the right sign. The works were compared with those of 62 pairs, mostly from liquid drops on ceramics or glass and then raised by 28% (the median by which the solid metals' calculated surface energies exceed their liquids' measured surface tensions), and were 0.76 J/m² too high on average, most of all on nitrides, SiC and diamond, and their differences were worse than predicting none (1.04 against 0.54 J/m²). The dipole is unchecked. Where two metals' barriers were calculated to differ by 0.65 eV or more, the measured difference was typically a third of that, so a ranking of metals is the calculation's, and may not hold in real contacts. The 25 electron barriers that were calculated at 0.6 eV or less, with 1.5 eV or more for holes, were 0.5 eV too low on average. About a fifth of the library was added after this comparison: most of its magnets, ordered alloys and semimetals, every crystal of over 24 atoms, and those with Pr, Nd or a noble gas. Eleven electron barriers with those metals, seven of them Cr's, were then 0.77 eV off, or 0.43 without Cr on BN, which was 2.2 eV too low. Three more were stopped unfinished.", "properties": {"electron barrier": {"bar": "missed, with an error in a change of substrate of 0.63 eV, against a bar of 0.40 and 1.31 for predicting no change", "least_change_taken_as_resolved": "0.65 eV"}, "hole barrier": {"bar": "missed, with an error in a change of substrate of 0.80 eV, against a bar of 0.40 and 1.71 for predicting no change", "least_change_taken_as_resolved": "0.8 eV"}}, "failed": {"a barrier's change between two metals on one substrate": "an error of 0.44 eV, against a bar of 0.40 and 0.38 for predicting no change", "work of separation": "an error in a change of 1.04 J/m², against a bar of 0.45 and 0.54 for predicting no change"}}, "known_limit": "Against measurements of liquid metals on crystals with a gap, this method's works of separation did worse than predicting no change. They are those of ideal, clean faces, and can be many times the measured ones, above all on diamond, SiC and nitrides. Our DFT code often warns that a k-mesh, which is shifted off Γ, lacks the crystal's symmetry. For 107 bulk crystals with that warning, the HSE06 gaps were within 0.1 eV of VASP's. Its effect on the slabs is untested.", "warnings": ["Nothing tests how far the two crystals would react in time, or whether this interface could be grown. Other faces, endings or oxygen contents can give very different values."], "caution": "Some of these results are doubtful; see the notes after them.", "substrate": {"formula": "BPO4", "space_group": "I-4", "lattice_lengths_A": [4.308, 4.308, 6.648], "face": "(100)", "cells_in_the_ending": 1, "outer_planes_before_relaxing": "O, O at 0.5 Å, BP at 1.1 Å, O at 1.7 Å (the cut goes through a plane of O₂, and leaves it partly filled, with O)", "on_the_relaxed_bare_face": "each element's outermost atom lies at a depth of 0.0 Å for O, 1.0 Å for P and 1.5 Å for B", "hse06_gap_eV": 9.64, "r2scan_rvv10_gap_without_spin_orbit_coupling_eV": 8.28, "spin_orbit_coupling_included": false, "bare_ionisation_energy_eV": 11.68, "bare_electron_affinity_eV": 2.04}, "film": {"formula": "MoSi2", "space_group": "I4/mmm", "lattice_lengths_A": [3.198, 3.198, 7.817], "face": "(101)", "cells_in_the_ending": 1, "outer_planes_before_relaxing": "Si, Mo at 1.0 Å, Si at 2.0 Å, Si at 3.0 Å", "on_the_relaxed_bare_face": "each element's outermost atom lies at a depth of 0.0 Å for Si and 0.8 Å for Mo", "note": "The lattice lengths are the unstrained crystal's, and the bare levels the strained film's.", "bare_work_function_eV": 5.09}, "fit": "4 cells of MoSi₂(101) on 2 of BPO₄(100), with [010] along [001], in 57.3 Å² and 156 atoms; the film is strained by +4.0% and +2.0% in the plane and −1.3% along its normal", "values": {"electron_barrier_eV": 2.7, "hole_barrier_eV": 6.94, "work_of_separation_J_per_m2": 0.2, "shortest_distance_across_A": 2.78, "interface_dipole_eV": 0.35}, "standard_errors": {}, "definitions": {"electron_barrier_eV": "The substrate's conduction edge less the Fermi level.", "hole_barrier_eV": "The Fermi level less the substrate's valence edge.", "work_of_separation_J_per_m2": "The energy to part the interface into two relaxed slabs, with the film still strained.", "shortest_distance_across_A": "The shortest distance between an atom of the substrate and one of the film.", "interface_dipole_eV": "How far joining raises the film's levels against the substrate's, from where a common vacuum level puts them."}, "search": ["the learned potential PET-MAD, with D3's dispersion, relaxed 32 placings, and has a work of separation of 0.66 J/m² for this one", "BPO₄ ends, before relaxing and in one cell of its face, in O, O at 0.5 Å, BP at 1.1 Å, O at 1.7 Å (the cut goes through a plane of O₂, and leaves it partly filled, with O)", "MoSi₂ ends, before relaxing and in one cell of its face, in Si, Mo at 1.0 Å, Si at 2.0 Å, Si at 3.0 Å"], "other_endings": [], "bonding": "shortest distance across 2.78 Å (Si–O, the film's atom first); contacts within 1.17 times their covalent radii and 0.7 Å of both atoms' shortest: none", "structure": {"cell_A": [[0.0, 6.648, 0.0], [-8.617, 0.0, 0.0], [0.0, 0.0, 44.8]], "symbols": "O O B P O O O O B P O O O O B P O O O O B P O O O O B P O O O O B P O O O O B P O O O O B P O O O O B P O O O O B P O O O O B P O O O O B P O O O O B P O O O O B P O O O O B P O O O O B P O O O O B P O O O O B P O O Si Mo Si Si Mo Si Si Mo Si Si Mo Si Si Mo Si Si Mo Si Si Mo Si Si Mo Si Si Mo Si Si Mo Si Si Mo Si Si Mo Si Si Mo Si Si Mo Si Si Mo Si Si Mo Si", "substrate_atoms": 108, "positions_from_the_learned_potential_A": [[-1.54, 2.58, 6.55], [-3.38, 0.88, 7.15], [-4.22, 0.28, 8.04], [-2.15, 1.77, 7.58], [-1.19, 0.65, 8.24], [-3.72, 5.86, 8.77], [-2.75, 2.47, 8.85], [-1.12, 4.14, 9.26], [-2.16, 3.3, 9.86], [-4.33, 4.97, 9.9], [-3.19, 4.14, 10.48], [-1.53, 2.51, 10.93], [-0.62, 5.83, 11.01], [-3.27, 0.82, 11.43], [-4.31, 0.0, 12.06], [-2.15, 1.67, 12.05], [-1.04, 0.82, 12.67], [-3.69, 5.83, 13.1], [-2.77, 2.51, 13.17], [-1.11, 4.14, 13.59], [-2.15, 3.32, 14.21], [-4.31, 4.99, 14.21], [-3.2, 4.14, 14.83], [-1.53, 2.51, 15.25], [-0.62, 5.83, 15.32], [-3.27, 0.82, 15.74], [-4.31, 0.0, 16.36], [-2.15, 1.66, 16.36], [-1.04, 0.82, 16.98], [-3.69, 5.83, 17.4], [-2.77, 2.51, 17.48], [-1.11, 4.14, 17.9], [-2.15, 3.32, 18.52], [-4.31, 4.99, 18.52], [-3.2, 4.14, 19.14], [-1.53, 2.51, 19.56], [-0.62, 5.83, 19.63], [-3.27, 0.82, 20.05], [-4.32, 0.01, 20.63], [-2.15, 1.66, 20.66], [-1.04, 0.81, 21.31], [-3.67, 5.84, 21.71], [-2.77, 2.48, 21.82], [-1.13, 4.13, 22.28], [-2.19, 3.3, 22.85], [-4.3, 4.96, 22.76], [-3.24, 4.12, 23.46], [-1.61, 2.51, 23.97], [-0.52, 5.82, 23.98], [-3.06, 0.51, 24.42], [-4.37, 0.19, 24.64], [-2.13, 1.6, 25.08], [-0.85, 0.85, 25.56], [-2.79, 2.22, 26.26], [-5.85, 2.58, 6.55], [-7.69, 0.88, 7.15], [-8.53, 0.28, 8.04], [-6.46, 1.77, 7.58], [-5.5, 0.65, 8.24], [-8.03, 5.86, 8.77], [-7.06, 2.47, 8.85], [-5.43, 4.14, 9.26], [-6.47, 3.3, 9.86], [-0.02, 4.97, 9.9], [-7.5, 4.14, 10.48], [-5.84, 2.51, 10.93], [-4.93, 5.83, 11.01], [-7.58, 0.82, 11.43], [-0.0, 0.0, 12.06], [-6.46, 1.67, 12.05], [-5.35, 0.82, 12.67], [-8.0, 5.83, 13.1], [-7.08, 2.51, 13.17], [-5.42, 4.14, 13.59], [-6.46, 3.32, 14.21], [-8.62, 4.99, 14.21], [-7.5, 4.14, 14.83], [-5.84, 2.51, 15.25], [-4.93, 5.83, 15.32], [-7.58, 0.82, 15.74], [0.0, 0.0, 16.36], [-6.46, 1.66, 16.36], [-5.35, 0.82, 16.98], [-8.0, 5.83, 17.4], [-7.08, 2.51, 17.48], [-5.42, 4.14, 17.9], [-6.46, 3.32, 18.52], [0.0, 4.99, 18.52], [-7.5, 4.14, 19.14], [-5.84, 2.51, 19.56], [-4.93, 5.83, 19.63], [-7.58, 0.82, 20.05], [-0.01, 0.0, 20.63], [-6.46, 1.65, 20.65], [-5.35, 0.81, 21.3], [-7.99, 5.82, 21.71], [-7.09, 2.48, 21.8], [-5.45, 4.16, 22.17], [-6.46, 3.31, 22.79], [-8.58, 4.95, 22.8], [-7.49, 4.11, 23.46], [-5.8, 2.52, 23.85], [-4.94, 5.82, 23.93], [-7.36, 0.69, 24.46], [-8.61, 0.22, 24.69], [-6.37, 1.77, 25.05], [-5.15, 0.91, 25.52], [-6.96, 2.62, 26.13], [-5.75, 3.22, 38.25], [-8.27, 3.22, 37.46], [-6.49, 1.56, 36.57], [-0.3, 1.56, 35.62], [-7.09, 3.22, 34.6], [-5.27, 1.56, 33.64], [-7.7, 1.56, 32.68], [-5.88, 3.22, 31.72], [-8.36, 3.22, 30.7], [-6.48, 1.55, 29.75], [-0.36, 4.87, 28.85], [-7.18, 3.16, 27.96], [-1.44, 1.56, 38.25], [-3.96, 1.56, 37.46], [-2.18, 6.55, 36.57], [-4.61, 6.55, 35.62], [-2.79, 1.56, 34.6], [-0.96, 6.55, 33.64], [-3.39, 6.55, 32.68], [-1.57, 1.56, 31.72], [-4.06, 1.56, 30.71], [-2.16, 6.53, 29.75], [-4.69, 3.25, 28.91], [-2.91, 1.65, 28.04], [-5.75, 6.54, 38.25], [-8.27, 6.54, 37.46], [-6.49, 4.88, 36.57], [-0.3, 4.89, 35.62], [-7.09, 6.54, 34.6], [-5.27, 4.88, 33.64], [-7.7, 4.88, 32.68], [-5.87, 6.54, 31.73], [-8.36, 6.54, 30.72], [-6.48, 4.88, 29.77], [-0.37, 1.54, 28.89], [-7.21, 6.49, 28.07], [-1.44, 4.88, 38.25], [-3.96, 4.88, 37.46], [-2.18, 3.22, 36.57], [-4.61, 3.22, 35.62], [-2.79, 4.88, 34.6], [-0.96, 3.22, 33.64], [-3.39, 3.22, 32.68], [-1.56, 4.88, 31.73], [-4.05, 4.9, 30.73], [-2.17, 3.25, 29.77], [-4.67, 6.54, 28.87], [-2.9, 4.91, 28.03]], "relaxed_positions_A": [[-1.54, 2.58, 6.55], [-3.38, 0.88, 7.15], [-4.22, 0.28, 8.04], [-2.15, 1.77, 7.58], [-1.19, 0.65, 8.24], [-3.72, 5.86, 8.77], [-2.75, 2.47, 8.85], [-1.12, 4.14, 9.26], [-2.16, 3.3, 9.86], [-4.33, 4.97, 9.9], [-3.19, 4.14, 10.48], [-1.53, 2.51, 10.93], [-0.62, 5.83, 11.01], [-3.27, 0.82, 11.43], [-4.31, 0.0, 12.06], [-2.15, 1.67, 12.05], [-1.04, 0.82, 12.67], [-3.69, 5.83, 13.1], [-2.77, 2.51, 13.17], [-1.11, 4.14, 13.59], [-2.15, 3.32, 14.21], [-4.31, 4.99, 14.21], [-3.2, 4.14, 14.83], [-1.53, 2.51, 15.25], [-0.62, 5.83, 15.32], [-3.27, 0.82, 15.74], [-4.31, 0.0, 16.36], [-2.15, 1.66, 16.36], [-1.04, 0.82, 16.98], [-3.69, 5.83, 17.4], [-2.77, 2.51, 17.48], [-1.11, 4.14, 17.9], [-2.15, 3.32, 18.52], [-4.31, 4.99, 18.52], [-3.2, 4.14, 19.14], [-1.53, 2.51, 19.56], [-0.62, 5.83, 19.63], [-3.27, 0.82, 20.05], [-4.31, 0.0, 20.67], [-2.16, 1.67, 20.68], [-1.04, 0.82, 21.3], [-3.68, 5.84, 21.72], [-2.78, 2.52, 21.78], [-1.11, 4.15, 22.24], [-2.15, 3.3, 22.86], [-4.28, 4.98, 22.83], [-3.18, 4.14, 23.47], [-1.54, 2.45, 23.84], [-0.57, 5.85, 23.97], [-3.07, 0.6, 24.47], [-4.36, 0.26, 24.7], [-2.14, 1.75, 25.11], [-0.89, 0.91, 25.56], [-2.78, 2.58, 26.11], [-5.85, 2.58, 6.55], [-7.69, 0.88, 7.15], [-8.53, 0.28, 8.04], [-6.46, 1.77, 7.58], [-5.5, 0.65, 8.24], [-8.03, 5.86, 8.77], [-7.06, 2.47, 8.85], [-5.43, 4.14, 9.26], [-6.47, 3.3, 9.86], [-0.02, 4.97, 9.9], [-7.5, 4.14, 10.48], [-5.84, 2.51, 10.93], [-4.93, 5.83, 11.01], [-7.58, 0.82, 11.43], [-0.0, 0.0, 12.06], [-6.46, 1.67, 12.05], [-5.35, 0.82, 12.67], [-8.0, 5.83, 13.1], [-7.08, 2.51, 13.17], [-5.42, 4.14, 13.59], [-6.46, 3.32, 14.21], [-8.62, 4.99, 14.21], [-7.5, 4.14, 14.83], [-5.84, 2.51, 15.25], [-4.93, 5.83, 15.32], [-7.58, 0.82, 15.74], [0.0, 0.0, 16.36], [-6.46, 1.66, 16.36], [-5.35, 0.82, 16.98], [-8.0, 5.83, 17.4], [-7.08, 2.51, 17.48], [-5.42, 4.14, 17.9], [-6.46, 3.32, 18.52], [0.0, 4.99, 18.52], [-7.5, 4.14, 19.14], [-5.84, 2.51, 19.56], [-4.93, 5.83, 19.63], [-7.58, 0.82, 20.05], [-0.0, 0.0, 20.67], [-6.46, 1.67, 20.68], [-5.35, 0.82, 21.3], [-7.99, 5.84, 21.72], [-7.09, 2.52, 21.78], [-5.42, 4.15, 22.24], [-6.45, 3.3, 22.86], [-8.59, 4.98, 22.83], [-7.49, 4.14, 23.47], [-5.85, 2.45, 23.83], [-4.89, 5.85, 23.97], [-7.38, 0.61, 24.48], [-8.67, 0.26, 24.71], [-6.44, 1.76, 25.11], [-5.19, 0.92, 25.56], [-7.07, 2.6, 26.1], [-6.04, 3.33, 38.93], [-8.56, 3.33, 38.15], [-6.78, 1.66, 37.25], [-0.59, 1.67, 36.3], [-7.38, 3.32, 35.28], [-5.56, 1.66, 34.32], [-7.99, 1.66, 33.35], [-6.18, 3.32, 32.4], [-8.66, 3.32, 31.38], [-6.78, 1.64, 30.42], [-0.69, 5.0, 29.54], [-7.55, 3.33, 28.74], [-1.73, 1.66, 38.93], [-4.25, 1.66, 38.15], [-2.47, 6.65, 37.25], [-4.9, 6.65, 36.3], [-3.08, 1.66, 35.28], [-1.25, 6.65, 34.32], [-3.69, 6.65, 33.35], [-1.87, 1.66, 32.41], [-4.35, 1.67, 31.38], [-2.48, 6.63, 30.44], [-5.0, 3.34, 29.55], [-3.24, 1.66, 28.74], [-6.04, 6.65, 38.93], [-8.56, 6.65, 38.15], [-6.78, 4.99, 37.25], [-0.59, 4.99, 36.3], [-7.38, 6.65, 35.28], [-5.56, 4.99, 34.32], [-8.0, 4.99, 33.35], [-6.17, 6.65, 32.41], [-8.66, 6.65, 31.38], [-6.79, 5.01, 30.44], [-0.69, 1.65, 29.55], [-7.53, 6.63, 28.67], [-1.73, 4.99, 38.93], [-4.25, 4.99, 38.15], [-2.47, 3.33, 37.25], [-4.9, 3.33, 36.3], [-3.08, 4.99, 35.28], [-1.25, 3.33, 34.32], [-3.69, 3.32, 33.35], [-1.87, 4.99, 32.41], [-4.35, 4.99, 31.38], [-2.47, 3.34, 30.43], [-5.0, 6.64, 29.54], [-3.22, 5.0, 28.66]], "largest_force_eV_per_A": 0.03}, "notes_on_the_results": {"warnings": ["BPO₄'s bare levels, and so the dipole, are those of its partly filled plane, and may be far from a real surface's. So may the line-up, where the crystals hardly bond."]}, "run_times": ["structure search with the learned potential PET-MAD and D3 (156 atoms): 720 s on 16 vCPUs (AMD EPYC).", "r²SCAN+rVV10 potentials and edges of a bulk crystal in our DFT code (6 atoms): 7 s on 16 vCPUs (AMD EPYC).", "HSE06 band edges of a bulk crystal in our DFT code (6 atoms): 7 s on 16 vCPUs (AMD EPYC).", "r²SCAN+rVV10 relaxation of a slab in our DFT code, 4 runs (48 to 156 atoms): 60 to 892 s each on 16 vCPUs (AMD EPYC, Intel Xeon).", "r²SCAN+rVV10 single point of a slab in our DFT code, 3 runs (48 to 156 atoms): 36 to 191 s each on 16 vCPUs (AMD EPYC)."]}